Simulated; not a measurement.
{"series": "Wet etching by OH⁻, with 3 further water molecules: Si(OH)₂ in a ring of NH and SiH₂", "what_changes": "the ring's size", "about": "These values are gathered from the members' own records, and the series may have further members that aren't given here. A pair of members is compared in the methods that have both. The methods disagree on it if two put it in opposite orders, each by more than any stated margin, and it's otherwise too close to tell if one is within that margin. Signs are counted likewise. A percentage is null where the mean size is within the margin. Agreement between methods doesn't show that they're right.", "quantities": [{"quantity": "the free-energy barrier at 25 °C, in kJ/mol, as the largest rise from the separate reactants, their complex or an intermediate", "methods_and_checks": ["Each cluster is a free molecule, whose name gives the bond that breaks after a dash, or as atoms 1 and 2 of its SMILES, and one step's rate isn't a film's etch rate. The functionals' values are def2-TZVPD single points by PySCF 2.15.1, in SMD water unless another continuum is named, on B3LYP-D4's structures, which a learned potential proposed, and with B3LYP-D4's vibrations. Any CCSD(T) is Psi4 1.11's DLPNO, with MP2's correction to the basis limit and ωB97M-V's solvation. The separate reactants are the cluster alone, and the etchant with its waters, each at 1 mol/L but for water, which is pure. Every method's barrier is along the path whose top is the lowest found by ωB97M-V, though it may start from a minimum beside that path, and every method's highest free energy is on that same path, which needn't be the lowest by the other methods. These calculations missed their check against measurements. ωB97M-V's barriers are 13 kJ/mol (17%) off on average for molecules in water, and order 49 of 53 clearly different pairs rightly, but its differences are about as far off as the measured ones are large. Against films' etch rates it's 27 kJ/mol (30%) off for Si, Ge and their compounds, and 44 (54%) too low for metals' oxides. It orders only 24 of 35 clear pairs of films rightly, and wrongly makes nitride faster than silica in dilute HF, and Ge slower than Si in H₂O₂.", "Water's own path also runs in such a bath, so a barrier above water's doesn't mean that this etchant slows the step."], "members": [{"member": "Si(OH)₂–NH in the ring Si(OH)₂NH(SiH₂NH)", "note": "Associative.", "ωB97M-V": 41.9, "PBE0-D3(BJ)": 46.8, "r²SCAN-D4": 41.2, "LC-ωPBE-D3(BJ)": 47.3, "CCSD(T)": 47.7, "ωB97M-V in C-PCM": 41.2}, {"member": "Si(OH)₂–NH in the ring Si(OH)₂NH(SiH₂NH)₂", "note": "Associative.", "ωB97M-V": 53.6, "PBE0-D3(BJ)": 53.9, "r²SCAN-D4": 49.4, "LC-ωPBE-D3(BJ)": 56.2, "ωB97M-V in C-PCM": 50.0}, {"member": "Si(OH)₂–NH in the ring Si(OH)₂NH(SiH₂NH)₃", "note": "Associative.", "ωB97M-V": 65.5, "PBE0-D3(BJ)": 72.8, "r²SCAN-D4": 65.9, "LC-ωPBE-D3(BJ)": 66.2, "ωB97M-V in C-PCM": 67.3}], "agreement": {"margin": 4.0, "all methods": {"on_each_member's_sign": {"agree": 3, "disagree": 0}, "on_each_pair's_order": {"agree": 3, "disagree": 0}}, "PBE0-D3(BJ) against ωB97M-V": {"on_each_member's_sign": {"agree": 3, "disagree": 0}, "on_each_pair's_order": {"agree": 3, "disagree": 0}, "mean_difference": 4.17, "mean_absolute_difference_as_percent_of_the_mean_size": 7.8, "mean_absolute_difference_in_changes_between_members_as_percent_of_their_mean_size": 29.7}, "r²SCAN-D4 against ωB97M-V": {"on_each_member's_sign": {"agree": 3, "disagree": 0}, "on_each_pair's_order": {"agree": 3, "disagree": 0}, "mean_difference": -1.5, "mean_absolute_difference_as_percent_of_the_mean_size": 3.3, "mean_absolute_difference_in_changes_between_members_as_percent_of_their_mean_size": 19.5}, "LC-ωPBE-D3(BJ) against ωB97M-V": {"on_each_member's_sign": {"agree": 3, "disagree": 0}, "on_each_pair's_order": {"agree": 3, "disagree": 0}, "mean_difference": 2.9, "mean_absolute_difference_as_percent_of_the_mean_size": 5.4, "mean_absolute_difference_in_changes_between_members_as_percent_of_their_mean_size": 19.9}, "ωB97M-V in C-PCM against ωB97M-V": {"on_each_member's_sign": {"agree": 3, "disagree": 0}, "on_each_pair's_order": {"agree": 3, "disagree": 0}, "mean_difference": -0.833, "mean_absolute_difference_as_percent_of_the_mean_size": 3.8, "mean_absolute_difference_in_changes_between_members_as_percent_of_their_mean_size": 22.9}}}, {"quantity": "the path's highest free energy above the separate reactants at 25 °C, in kJ/mol", "methods_and_checks": ["Each cluster is a free molecule, whose name gives the bond that breaks after a dash, or as atoms 1 and 2 of its SMILES, and one step's rate isn't a film's etch rate. The functionals' values are def2-TZVPD single points by PySCF 2.15.1, in SMD water unless another continuum is named, on B3LYP-D4's structures, which a learned potential proposed, and with B3LYP-D4's vibrations. Any CCSD(T) is Psi4 1.11's DLPNO, with MP2's correction to the basis limit and ωB97M-V's solvation. The separate reactants are the cluster alone, and the etchant with its waters, each at 1 mol/L but for water, which is pure. Every method's barrier is along the path whose top is the lowest found by ωB97M-V, though it may start from a minimum beside that path, and every method's highest free energy is on that same path, which needn't be the lowest by the other methods. These calculations missed their check against measurements. ωB97M-V's barriers are 13 kJ/mol (17%) off on average for molecules in water, and order 49 of 53 clearly different pairs rightly, but its differences are about as far off as the measured ones are large. Against films' etch rates it's 27 kJ/mol (30%) off for Si, Ge and their compounds, and 44 (54%) too low for metals' oxides. It orders only 24 of 35 clear pairs of films rightly, and wrongly makes nitride faster than silica in dilute HF, and Ge slower than Si in H₂O₂.", "Water's own path also runs in such a bath, so a barrier above water's doesn't mean that this etchant slows the step."], "members": [{"member": "Si(OH)₂–NH in the ring Si(OH)₂NH(SiH₂NH)", "ωB97M-V": 41.2, "PBE0-D3(BJ)": 42.4, "r²SCAN-D4": 34.4, "LC-ωPBE-D3(BJ)": 47.3, "CCSD(T)": 45.4, "ωB97M-V in C-PCM": 38.8}, {"member": "Si(OH)₂–NH in the ring Si(OH)₂NH(SiH₂NH)₂", "ωB97M-V": 53.6, "PBE0-D3(BJ)": 51.8, "r²SCAN-D4": 44.2, "LC-ωPBE-D3(BJ)": 56.2, "ωB97M-V in C-PCM": 50.0}, {"member": "Si(OH)₂–NH in the ring Si(OH)₂NH(SiH₂NH)₃", "ωB97M-V": 57.3, "PBE0-D3(BJ)": 62.2, "r²SCAN-D4": 52.1, "LC-ωPBE-D3(BJ)": 61.4, "ωB97M-V in C-PCM": 58.5}], "agreement": {"margin": 4.0, "all methods": {"on_each_member's_sign": {"agree": 3, "disagree": 0}, "on_each_pair's_order": {"agree": 2, "disagree": 0, "too_close_to_tell": 1}}, "PBE0-D3(BJ) against ωB97M-V": {"on_each_member's_sign": {"agree": 3, "disagree": 0}, "on_each_pair's_order": {"agree": 2, "disagree": 0, "too_close_to_tell": 1}, "mean_difference": 1.43, "mean_absolute_difference_as_percent_of_the_mean_size": 5.2, "mean_absolute_difference_in_changes_between_members_as_percent_of_their_mean_size": 41.6}, "r²SCAN-D4 against ωB97M-V": {"on_each_member's_sign": {"agree": 3, "disagree": 0}, "on_each_pair's_order": {"agree": 2, "disagree": 0, "too_close_to_tell": 1}, "mean_difference": -7.13, "mean_absolute_difference_as_percent_of_the_mean_size": 14.1, "mean_absolute_difference_in_changes_between_members_as_percent_of_their_mean_size": 26.1}, "LC-ωPBE-D3(BJ) against ωB97M-V": {"on_each_member's_sign": {"agree": 3, "disagree": 0}, "on_each_pair's_order": {"agree": 2, "disagree": 0, "too_close_to_tell": 1}, "mean_difference": 4.27, "mean_absolute_difference_as_percent_of_the_mean_size": 8.4, "mean_absolute_difference_in_changes_between_members_as_percent_of_their_mean_size": 21.7}, "ωB97M-V in C-PCM against ωB97M-V": {"on_each_member's_sign": {"agree": 3, "disagree": 0}, "on_each_pair's_order": {"agree": 2, "disagree": 0, "too_close_to_tell": 1}, "mean_difference": -1.6, "mean_absolute_difference_as_percent_of_the_mean_size": 4.7, "mean_absolute_difference_in_changes_between_members_as_percent_of_their_mean_size": 29.8}}}]}